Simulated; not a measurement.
{"subject": "Diffusion of Si along the coincidence interface of Rh(111) with β-Si3N4(0001)", "series": ["Solutes and the host's own atoms diffusing along the coincidence interface of Rh(111) with β-Si3N4(0001), in which the moving element changes", "Diffusion of Si along interfaces of Rh (fcc), in which the liner or cap changes"], "method": "Plane-wave PAW r²SCAN, at a cutoff of 510 eV, with no spin–orbit coupling, zero-point energy, tunnelling or entropy. The periodic cell has 293 sites and one defect, 13.4 Å from its images. Its size is fixed, as are the atoms at its second interface, 10.7 Å away through the Rh and 12.0 Å on the other side. The perfect crystal's cell has 108 sites, and meshes that are about as dense. A learned potential proposed the defect's forms and the hops between them, some of several atoms at once, from 4.4 Å into the Rh, where heights are negative, to 1.0 Å beyond the interface. The guest wasn't tried on the sites of the Si3N4 or inside that, where it may lie lower. An optimiser of ours then relaxed on r²SCAN's forces the forms that might be lowest, and the forms and saddles of the lowest routes, aiming at 0.03 eV/Å, on 2 k-points and with a Gaussian smearing of 0.25 eV. Those runs had no spin. It passed by those of the host's hops that the potential, corrected by the case's DFT results, put about 0.3 eV or more under their route's top. For some lesser hop it found only a path that stays under the route's top, and no saddle. Hops in which atoms pass from site to site in a ring round the cell were left out. Each relaxed hop was traced from end to end, in steps that move no atom by more than about 1 Å, so a short one may have no points but its ends and its top. No frequencies were calculated. Each energy is a single point on 19 k-points, with a search for lower electronic states, extrapolated from a smearing of 0.15 eV. There the program solves a few k-points and interpolates to the rest, and the search's trials take a coarser mesh. The other methods are such single points on r²SCAN's deciding structures, on 19 k-points, scaled to their own volume of Rh: PBEsol (480 eV, lengths × 0.9943) and RPBE (480 eV, lengths × 1.0142). Lengths, charges and moments are r²SCAN's. A route is a chain of hops that carries Si on without end, at least partly along the named direction, and its migration barrier is its highest point over that defect's lowest form. A guest and its vacancy or extra atom travel together, within about half the cell's width, so routes on which they part are left out. Each activation energy counts from the lowest state in its own cell, so where the interface binds the mover it can have a higher one than the crystal and still carry more. An activation energy adds the cost of forming that defect from the lowest state of Si in the same cell, with the host's atoms taken from or given to the perfect crystal.", "known_errors": "In random cases without a gap, a second search, twice as hard and on another potential, changed the easiest direction's value by 0.03 eV on average (2% of the mean value), and by over 0.1 eV in 4 of 32, and the other direction's by 0.02 eV on average (1% of the mean value), and by over 0.1 eV in 3 of 32. In tests, mostly of metals' grain boundaries, a new search in a cell of about twice the area changed the easiest direction's value by 0.15 eV on average (8% of the mean value), and by over 0.1 eV in 7 of 12, and the other direction's by 0.13 eV on average (6% of the mean value), and by over 0.1 eV in 3 of 11. One ordered boundary or interface at 0 K isn't a real one, which is more disordered and has many routes.", "lab_check": "This sort missed its lab check, of activation energies along wires' interfaces. Differences between liners or caps were off by 0.39 eV, or 128% of their measured size. Real liners and caps are often amorphous, and ours are crystals.", "clean_interface": {"method": "r²SCAN", "surface_cells_of_wire_and_partner": [25, 3], "angle_between_their_shortest_lattice_vectors_deg": 30.0, "wire_strain_percent": 0, "partner_principal_strains_percent": [2.0, 2.0], "wire_thickness_A": 10.7, "partner_thickness_A": 12.0, "wire_atoms_in_a_full_layer": 25, "wire_atoms_added_at_the_interface": 0, "wires_outer_layers": [{"atoms": 25, "spacing_from_the_partners_first_layer_A": 1.95}], "pairs_across_the_interface": {"Rh-N": {"shortest_A": 2.08, "within_2.56_A": {"pairs_per_nm2": 11.5, "mean_A": 2.2}}, "Rh-Si": {"shortest_A": 2.26, "within_3.04_A": {"pairs_per_nm2": 19.2, "mean_A": 2.67}}}, "work_of_separation_J_m2": 2.5, "work_of_parting_one_layer_within_the_wire_J_m2": 3.88, "found_by": "learned potentials' searches over translations and the number of the wire's atoms, with the lowest forms relaxed in r²SCAN. The orientation and termination were chosen, and the interface was kept sharp."}, "in_the_perfect_crystal": [{"defect": "Si on a site", "searched": {"PET-MAD": {"starts": 5, "forms": 1}, "r²SCAN": {"forms": 1}}, "forms": [{"form": "A", "Si": {"neighbours_A": {"Rh": [2.66, 2.66, 2.66, 2.66, 2.66, 2.66, 2.66, 2.66, 2.66, 2.66, 2.66, 2.66]}, "next_atom_beyond_those_A": 3.8, "Voronoi_volume_A3": 13.3, "from_the_nearest_Rh_site_A": 0.0, "Bader_charge_e": 0.66}, "over_the_lowest_form_eV": {"r²SCAN": 0.0}}], "lowest_form_over_the_lowest_state_of_Si_here_eV": {"r²SCAN": 0.0, "PBEsol": 0.0, "RPBE": 0.0}}, {"defect": "Si in place of Rh, with one Rh vacancy", "searched": {"PET-MAD": {"starts": 20, "forms": 5, "paths": 9}, "r²SCAN": {"forms": 1, "paths": 2}}, "forms": [{"form": "A", "Si": {"neighbours_A": {"Rh": [2.6, 2.6, 2.6, 2.6, 2.66, 2.66, 2.68, 2.68, 2.68, 2.68, 2.69]}, "next_atom_beyond_those_A": 3.75, "Voronoi_volume_A3": 14.1, "from_the_nearest_Rh_site_A": 0.04, "Bader_charge_e": 0.65}, "emptiest_Rh_site_before_it_was_emptied": {"neighbours_A": {"Rh": [2.69, 2.69, 2.69, 2.69, 2.69, 2.69, 2.69, 2.69, 2.69, 2.69, 2.69, 2.69]}, "next_atom_beyond_those_A": 3.8, "Voronoi_volume_A3": 13.7}, "nearest_atom_to_that_site_now_A": 2.61, "Si_to_that_A": 2.65, "over_the_lowest_form_eV": {"r²SCAN": 0.0}}], "lowest_form_over_the_lowest_state_of_Si_here_eV": {"r²SCAN": 1.71, "PBEsol": 1.93, "RPBE": 1.59}, "main_hops": [{"hop": 1, "between_forms": ["A", "A"], "atoms_that_move_A": [["Si", 2.61]], "Si_at_the_top": {"neighbours_A": {"Rh": [2.32, 2.32, 2.32, 2.32]}, "next_atom_beyond_those_A": 2.95, "Voronoi_volume_A3": 16.3, "Bader_charge_e": 1.23}, "top_over_its_two_ends_eV": {"r²SCAN": [0.42, 0.42]}, "top_over_the_lowest_form_eV": {"r²SCAN": 0.42}}, {"hop": 2, "between_forms": ["A", "A"], "atoms_that_move_A": [["Rh", 2.55]], "Rh_at_the_top": {"neighbours_A": {"Si": [2.28], "Rh": [2.44, 2.51, 2.71, 2.71, 2.72]}, "next_atom_beyond_those_A": 3.19, "Voronoi_volume_A3": 17.2, "Bader_charge_e": -0.29}, "top_over_its_two_ends_eV": {"r²SCAN": [1.15, 1.15]}, "top_over_the_lowest_form_eV": {"r²SCAN": 1.15}}], "lowest_route_in_any_direction": {"hops_in_a_repeat": 4, "repeat_A": 2.69, "highest_hop": 2, "migration_barrier_eV": {"r²SCAN": 1.15, "PBEsol": 1.31, "RPBE": 1.03}}}, {"defect": "Si as an interstitial, or on a site beside an interstitial Rh atom", "not_calculated": "The learned potential put this defect's forms, and any routes that it found, over 1 eV above another's."}], "at_the_interface": [{"defect": "Si on a site", "searched": {"PET-MAD": {"starts": 34, "forms": 18}, "r²SCAN": {"forms": 1}}, "forms": [{"form": "A", "Si": {"height_A": -1.28, "neighbours_A": {"Rh": [2.4, 2.4, 2.4, 2.47, 2.47, 2.48, 2.85, 2.85, 2.86]}, "next_atom_beyond_those_A": 3.32, "Voronoi_volume_A3": 14.0, "from_the_nearest_Rh_site_A": 0.22, "Bader_charge_e": 1.02}, "over_the_lowest_form_eV": {"r²SCAN": 0.0}}], "lowest_form_over_the_lowest_state_of_Si_here_eV": {"r²SCAN": 0.0, "PBEsol": 0.0, "RPBE": 0.0}}, {"defect": "Si in place of Rh, with one Rh vacancy", "searched": {"PET-MAD": {"starts": 292, "forms": 286, "paths": 430}, "r²SCAN": {"forms": 35, "paths": 23, "further_tops_looked_at": 16}}, "forms": [{"form": "A", "Si": {"height_A": -1.27, "neighbours_A": {"Rh": [2.4, 2.42, 2.42, 2.45, 2.47, 2.51, 2.81, 2.87, 2.88]}, "next_atom_beyond_those_A": 3.27, "Voronoi_volume_A3": 14.1, "from_the_nearest_Rh_site_A": 0.23, "Bader_charge_e": 1.03}, "emptiest_Rh_site_before_it_was_emptied": {"height_A": -1.06, "neighbours_A": {"N": [2.18], "Si": [2.34]}, "next_atom_beyond_those_A": 2.64, "Voronoi_volume_A3": 13.1}, "nearest_atom_to_that_site_now_A": 2.13, "Si_to_that_A": 5.14, "over_the_lowest_form_eV": {"r²SCAN": 0.0}}, {"form": "B", "Si": {"height_A": -1.28, "neighbours_A": {"Rh": [2.37, 2.38, 2.38, 2.46, 2.48, 2.49]}, "next_atom_beyond_those_A": 2.85, "Voronoi_volume_A3": 14.0, "from_the_nearest_Rh_site_A": 0.22, "Bader_charge_e": 1.11}, "emptiest_Rh_site_before_it_was_emptied": {"height_A": -1.0, "neighbours_A": {"N": [2.08], "Si": [2.4], "Rh": [2.61, 2.62, 2.64, 2.64, 2.66, 2.71, 2.72, 2.73, 2.85]}, "next_atom_beyond_those_A": 3.29, "Voronoi_volume_A3": 12.8}, "nearest_atom_to_that_site_now_A": 1.88, "Si_to_that_A": 4.77, "over_the_lowest_form_eV": {"r²SCAN": 0.03}}, {"form": "C", "Si": {"height_A": -1.25, "neighbours_A": {"Rh": [2.4, 2.47, 2.48, 2.5, 2.53, 2.54, 2.54]}, "next_atom_beyond_those_A": 3.0, "Voronoi_volume_A3": 15.2, "from_the_nearest_Rh_site_A": 0.26, "Bader_charge_e": 0.84}, "emptiest_Rh_site_before_it_was_emptied": {"height_A": -0.85, "neighbours_A": {"N": [2.32, 2.78], "Si": [2.41, 2.8], "Rh": [2.55, 2.63, 2.66, 2.68, 2.71, 2.77, 2.85, 2.88, 2.94]}, "next_atom_beyond_those_A": 3.52, "Voronoi_volume_A3": 13.5}, "nearest_atom_to_that_site_now_A": 2.33, "Si_to_that_A": 2.4, "over_the_lowest_form_eV": {"r²SCAN": 0.03}}, {"form": "D", "Si": {"height_A": -2.99, "neighbours_A": {"Rh": [2.49, 2.54, 2.56, 2.63, 2.64, 2.64, 2.68, 2.71, 2.82, 2.84, 2.85]}, "next_atom_beyond_those_A": 3.52, "Voronoi_volume_A3": 14.4, "from_the_nearest_Rh_site_A": 0.21, "Bader_charge_e": 0.73}, "emptiest_Rh_site_before_it_was_emptied": {"height_A": -1.06, "neighbours_A": {"N": [2.18], "Si": [2.34]}, "next_atom_beyond_those_A": 2.64, "Voronoi_volume_A3": 13.1}, "nearest_atom_to_that_site_now_A": 2.07, "Si_to_that_A": 2.63, "over_the_lowest_form_eV": {"r²SCAN": 0.46}}, {"form": "E", "Si": {"height_A": -3.06, "neighbours_A": {"Rh": [2.5, 2.58, 2.59, 2.61, 2.64, 2.66, 2.73, 2.74, 2.74, 2.75, 2.8]}, "next_atom_beyond_those_A": 3.54, "Voronoi_volume_A3": 14.3, "from_the_nearest_Rh_site_A": 0.12, "Bader_charge_e": 0.68}, "emptiest_Rh_site_before_it_was_emptied": {"height_A": -3.26, "neighbours_A": {"Rh": [2.63, 2.64, 2.64, 2.64, 2.66, 2.66, 2.68, 2.69, 2.69, 2.72, 2.74, 2.94]}, "next_atom_beyond_those_A": 3.7, "Voronoi_volume_A3": 13.8}, "nearest_atom_to_that_site_now_A": 2.5, "Si_to_that_A": 2.69, "over_the_lowest_form_eV": {"r²SCAN": 1.12}}, {"form": "F", "Si": {"height_A": -3.31, "neighbours_A": {"Rh": [2.55, 2.55, 2.56, 2.57, 2.58, 2.67, 2.67, 2.68, 2.7, 2.73, 3.03]}, "next_atom_beyond_those_A": 3.69, "Voronoi_volume_A3": 14.3, "from_the_nearest_Rh_site_A": 0.07, "Bader_charge_e": 0.66}, "emptiest_Rh_site_before_it_was_emptied": {"height_A": -3.18, "neighbours_A": {"Rh": [2.66, 2.66, 2.68, 2.69, 2.69, 2.69, 2.71, 2.72, 2.72, 2.72, 2.73, 2.75]}, "next_atom_beyond_those_A": 3.67, "Voronoi_volume_A3": 14.0}, "nearest_atom_to_that_site_now_A": 2.59, "Si_to_that_A": 2.65, "over_the_lowest_form_eV": {"r²SCAN": 1.31}}], "lowest_form_over_the_lowest_state_of_Si_here_eV": {"r²SCAN": 0.91, "PBEsol": 0.82, "RPBE": 0.87}, "main_hops": [{"hop": 1, "between_forms": ["E", "F"], "atoms_that_move_A": [["Si", 2.65]], "Si_at_the_top": {"height_A": -3.25, "neighbours_A": {"Rh": [2.32, 2.34, 2.36, 2.37]}, "next_atom_beyond_those_A": 2.76, "Voronoi_volume_A3": 16.3, "Bader_charge_e": 1.08}, "top_over_its_two_ends_eV": {"r²SCAN": [0.48, 0.29]}, "top_over_the_lowest_form_eV": {"r²SCAN": 1.6}}, {"hop": 2, "between_forms": ["D", "one that isn't listed"], "atoms_that_move_A": [["Rh", 2.3]], "Rh_at_the_top": {"height_A": -1.51, "neighbours_A": {"Si": [2.3, 2.39], "Rh": [2.51, 2.6, 2.62, 2.72, 2.96], "N": [2.95]}, "next_atom_beyond_those_A": 3.36, "Voronoi_volume_A3": 16.7, "Bader_charge_e": -0.48}, "top_over_the_lowest_form_eV": {"r²SCAN": 1.72}}, {"hop": 3, "between_forms": ["E", "D"], "atoms_that_move_A": [["Rh", 2.33]], "Rh_at_the_top": {"height_A": -2.21, "neighbours_A": {"Si": [2.25], "Rh": [2.46, 2.52, 2.74, 2.74, 2.83]}, "next_atom_beyond_those_A": 3.05, "Voronoi_volume_A3": 16.9, "Bader_charge_e": -0.32}, "top_over_its_two_ends_eV": {"r²SCAN": [0.65, 1.31]}, "top_over_the_lowest_form_eV": {"r²SCAN": 1.78}}], "lowest_route_along_[-101]": {"hops_in_a_repeat": 38, "repeat_A": {"[-101]": 6.72, "[1-21]": 11.64}, "highest_hop": 3, "migration_barrier_eV": {"r²SCAN": 1.78, "PBEsol": 2.07, "RPBE": 1.66}}, "lowest_route_along_[1-21]": {"hops_in_a_repeat": 38, "repeat_A": {"[-101]": 6.72, "[1-21]": 11.64}, "highest_hop": 3, "migration_barrier_eV": {"r²SCAN": 1.78, "PBEsol": 2.07, "RPBE": 1.66}}}, {"defect": "Si as an interstitial, or on a site beside an interstitial Rh atom", "searched": {"PET-MAD": {"starts": 277, "forms": 94, "paths": 367}, "r²SCAN": {"forms": 7, "paths": 4}}, "forms": [{"form": "A", "Si": {"height_A": -1.29, "neighbours_A": {"Rh": [2.43, 2.43, 2.44, 2.45, 2.46, 2.5]}, "next_atom_beyond_those_A": 2.77, "Voronoi_volume_A3": 14.1, "from_the_nearest_Rh_site_A": 0.23, "Bader_charge_e": 0.95}, "Rh_atom_farthest_off_a_site": {"height_A": 0.99, "neighbours_A": {"N": [2.02, 2.17, 2.19]}, "next_atom_beyond_those_A": 2.43, "Voronoi_volume_A3": 14.0, "from_the_nearest_Rh_site_A": 2.42}, "Si_to_that_A": 4.95, "host_atoms_well_off_their_sites": 2, "over_the_lowest_form_eV": {"r²SCAN": 0.0}}, {"form": "B", "Si": {"height_A": -1.61, "neighbours_A": {"Rh": [2.16, 2.27, 2.29, 2.43, 2.47, 2.47]}, "next_atom_beyond_those_A": 2.75, "Voronoi_volume_A3": 12.0, "from_the_nearest_Rh_site_A": 0.76, "Bader_charge_e": 1.53}, "Rh_atom_farthest_off_a_site": {"height_A": 0.34, "neighbours_A": {"N": [2.08, 2.24], "Si": [2.16]}, "next_atom_beyond_those_A": 2.51, "Voronoi_volume_A3": 12.5, "from_the_nearest_Rh_site_A": 1.42}, "Si_to_that_A": 2.16, "host_atoms_well_off_their_sites": 1, "over_the_lowest_form_eV": {"r²SCAN": 1.36}}], "lowest_form_over_the_lowest_state_of_Si_here_eV": {"r²SCAN": 0.61, "PBEsol": 0.56, "RPBE": 0.63}, "main_hops": [{"hop": 1, "between_forms": ["B", "B"], "atoms_that_move_A": [["Si", 2.85], ["Rh", 1.47], ["Rh", 1.44]], "Si_at_the_top": {"height_A": -1.85, "neighbours_A": {"Rh": [2.17, 2.18, 2.2, 2.3, 2.31, 2.35, 2.61]}, "next_atom_beyond_those_A": 3.11, "Voronoi_volume_A3": 10.9, "Bader_charge_e": 1.74}, "top_over_its_two_ends_eV": {"r²SCAN": [0.78, 0.78]}, "top_over_the_lowest_form_eV": {"r²SCAN": 2.15}}], "lowest_route_along_[-101]": {"hops_in_a_repeat": 7, "repeat_A": {"[-101]": 6.72, "[1-21]": 11.64}, "highest_hop": 1, "migration_barrier_eV": {"r²SCAN": 2.15, "PBEsol": 2.59, "RPBE": 1.74}}, "lowest_route_along_[1-21]": {"hops_in_a_repeat": 7, "repeat_A": {"[-101]": 6.72, "[1-21]": 11.64}, "highest_hop": 1, "migration_barrier_eV": {"r²SCAN": 2.15, "PBEsol": 2.59, "RPBE": 1.74}}}], "result": {"in the perfect crystal": {"carried_in_r²SCAN_by": "Si in place of Rh, with one Rh vacancy", "activation_energy_eV": {"r²SCAN": 2.85, "PBEsol": 3.24, "RPBE": 2.62}}, "along [-101]": {"carried_in_r²SCAN_by": "Si in place of Rh, with one Rh vacancy", "activation_energy_eV": {"r²SCAN": 2.69, "PBEsol": 2.89, "RPBE": 2.37}}, "along [1-21]": {"carried_in_r²SCAN_by": "Si in place of Rh, with one Rh vacancy", "activation_energy_eV": {"r²SCAN": 2.69, "PBEsol": 2.89, "RPBE": 2.37}}, "segregation_energy_eV_negative_if_bound": {"r²SCAN": -0.87, "PBEsol": -0.86, "RPBE": -0.83}, "easiest_top_over_the_lowest_state_in_the_perfect_crystal_eV": {"r²SCAN": 1.82, "PBEsol": 2.03, "RPBE": 1.54}, "easiest_direction_less_the_perfect_crystal_eV": {"r²SCAN": -0.17, "PBEsol": -0.35, "RPBE": -0.25}, "agreement": "The methods agree on the sign. In r²SCAN, PBEsol and RPBE the activation energy is lower along the interface. They span 0.18 eV, or 51% of the largest.", "with_the_segregation_energy_counted": {"about": "That difference plus the segregation energy is the change in the activation energy of the flux of Si, while it's dilute and in equilibrium with the perfect crystal. A strongly bound one soon fills its sites, and then gains less.", "easiest_direction_less_the_perfect_crystal_eV": {"r²SCAN": -1.04, "PBEsol": -1.22, "RPBE": -1.08}, "agreement": "The methods agree on the sign. In r²SCAN, PBEsol and RPBE that flux has a lower activation energy along the interface. They span 0.18 eV, or 15% of the largest."}, "log10_rates": {"about": "The common logarithm of (kT/h) exp(−E/kT), per second, with that activation energy as E. The prefactor is assumed, and entropies and correlation are left out, so it may be off by a few powers of ten.", "at_100_C": {"easiest direction": {"r²SCAN": -23.4, "PBEsol": -26.1, "RPBE": -19.1, "spread": 7.0}, "perfect crystal": {"r²SCAN": -25.6, "PBEsol": -30.9, "RPBE": -22.5, "spread": 8.4}}, "at_400_C": {"easiest direction": {"r²SCAN": -7.0, "PBEsol": -8.5, "RPBE": -4.6, "spread": 3.9}, "perfect crystal": {"r²SCAN": -8.2, "PBEsol": -11.1, "RPBE": -6.5, "spread": 4.6}}}}, "structures": {"of": "Si in place of Rh, with one Rh vacancy, at the interface, relaxed in r²SCAN", "cell_A": [[13.4368, 0.0, 0.0], [-6.7184, 11.6366, 0.0], [0.0, 0.0, 22.7301]], "interface_at_z_A": 11.37, "symbols": "Si Si Si N N N N Si Si Si N N N N Si Si Si N N N N Si Si Si N N N N Si Si Si N N N N Si Si Si N N N N Rh Rh Rh Rh Rh Rh Rh Rh Rh Rh Rh Rh Rh Rh Rh Rh Rh Rh Rh Rh Rh Rh Rh Rh Rh Si Si Si N N N N Si Si Si N N N N Si Si Si N N N N Si Si Si N N N N Si Si Si N N N N Si Si Si N N N N Si Si Si N N N N Si Si Si N N N N Si Si Si N N N N Si Si Si N N N N Si Si Si N N N N Si Si Si N N N N Si Si Si N N N N Si Si Si N N N N Si Si Si N N N N Si Si Si N N N N Si Si Si N N N N Si Si Si N N N N Rh Rh Rh Rh Rh Rh Rh Rh Rh Rh Rh Rh Rh Rh Rh Rh Rh Rh Rh Rh Rh Rh Rh Rh Rh Rh Rh Rh Rh Rh Rh Rh Rh Rh Rh Rh Rh Rh Rh Rh Rh Rh Rh Rh Rh Rh Rh Rh Rh Rh Rh Rh Rh Rh Rh Rh Rh Rh Rh Rh Rh Rh Rh Rh Rh Rh Rh Rh Rh Rh Rh Rh Rh Rh Rh Rh Rh Rh Rh Rh Rh Rh Rh Rh Rh Rh Rh Rh Rh Rh Rh Rh Rh Rh Rh Rh Rh Rh Si", "lowest_form_A": [[5.54, 6.32, 21.01], [5.15, 9.35, 21.0], [2.75, 7.55, 20.96], [4.5, 7.74, 21.07], [11.21, 1.06, 20.9], [6.91, 1.42, 20.9], [2.03, 9.16, 20.9], [-1.2, 10.26, 21.0], [5.16, 1.6, 20.96], [-4.02, 11.43, 21.01], [-2.27, 11.63, 21.07], [4.49, 4.95, 20.89], [0.19, 5.29, 20.89], [2.04, 1.4, 20.89], [-1.2, 2.49, 20.96], [-1.53, 5.52, 21.01], [9.48, 3.67, 21.0], [-2.23, 3.91, 21.07], [-2.25, 8.87, 20.9], [6.88, 9.14, 20.9], [8.8, 5.27, 20.9], [7.87, 1.4, 22.33], [1.57, 10.0, 22.33], [10.71, 0.25, 22.33], [8.96, 0.0, 22.29], [2.17, 6.68, 22.28], [6.59, 6.1, 22.42], [4.6, 10.22, 22.42], [1.18, 5.32, 22.3], [1.52, 2.25, 22.3], [4.01, 4.08, 22.3], [2.24, 3.88, 22.2], [-4.73, 10.64, 22.42], [-0.17, 10.3, 22.42], [4.7, 2.54, 22.28], [7.78, 9.15, 22.37], [8.34, 6.04, 22.37], [-2.68, 8.09, 22.37], [-4.48, 7.76, 22.28], [9.01, 2.75, 22.42], [-0.16, 2.42, 22.28], [-1.86, 6.54, 22.42], [-5.71, 11.63, 1.37], [-0.47, 2.35, 1.54], [-1.8, 4.59, 1.66], [-3.11, 6.84, 1.65], [-4.36, 9.4, 1.65], [3.65, 0.03, 1.66], [2.27, 2.32, 1.72], [0.87, 4.64, 1.72], [-0.51, 6.89, 1.37], [-1.77, 9.26, 1.48], [-0.43, 11.61, 1.4], [4.92, 2.31, 1.54], [3.58, 4.69, 1.72], [2.26, 6.99, 1.54], [0.9, 9.22, 1.62], [8.96, 0.0, 1.68], [7.53, 2.38, 1.62], [6.22, 4.76, 1.37], [4.87, 7.02, 1.66], [3.6, 9.34, 1.4], [11.73, 0.05, 1.62], [10.27, 2.33, 1.4], [8.9, 4.66, 1.48], [7.47, 7.04, 1.65], [6.3, 9.36, 1.48], [5.62, 6.36, 12.32], [5.23, 9.48, 12.32], [2.82, 7.5, 12.36], [4.59, 7.82, 12.37], [11.27, 1.22, 12.4], [6.79, 1.43, 12.38], [2.18, 9.09, 12.37], [-1.07, 10.32, 12.18], [5.1, 1.66, 12.36], [-3.96, 11.4, 12.29], [-2.23, 11.64, 12.31], [4.49, 5.02, 12.29], [0.16, 5.24, 12.26], [2.07, 1.38, 12.27], [-1.15, 2.58, 12.37], [-1.56, 5.55, 12.3], [9.33, 3.74, 12.33], [11.11, 3.94, 12.37], [-2.1, 8.85, 12.17], [6.95, 9.29, 12.27], [8.72, 5.34, 12.32], [7.89, 1.42, 13.67], [1.57, 10.04, 13.65], [10.71, 0.26, 13.68], [8.97, 0.03, 13.6], [2.25, 6.68, 13.77], [6.55, 6.38, 13.78], [4.73, 10.3, 13.75], [1.21, 5.28, 13.68], [1.57, 2.3, 13.68], [3.97, 4.12, 13.7], [2.25, 3.9, 13.62], [-4.45, 10.61, 13.76], [-0.18, 10.23, 13.7], [4.65, 2.52, 13.79], [7.96, 9.22, 13.68], [8.28, 6.23, 13.72], [-2.68, 8.01, 13.63], [-4.43, 7.82, 13.62], [8.89, 2.86, 13.74], [-0.16, 2.52, 13.78], [-1.99, 6.41, 13.74], [5.52, 6.37, 15.19], [5.2, 9.4, 15.17], [2.73, 7.6, 15.18], [4.48, 7.79, 15.15], [11.21, 1.07, 15.17], [6.95, 1.45, 15.16], [2.01, 9.2, 15.15], [-1.17, 10.25, 15.13], [5.2, 1.64, 15.19], [-3.96, 11.48, 15.18], [4.5, 0.03, 15.16], [4.5, 4.94, 15.16], [0.23, 5.33, 15.14], [2.02, 1.44, 15.15], [-1.19, 2.48, 15.19], [-1.52, 5.52, 15.17], [9.44, 3.72, 15.17], [11.2, 3.91, 15.14], [-2.2, 8.82, 15.12], [6.96, 9.22, 15.14], [8.75, 5.34, 15.16], [7.93, 1.44, 16.59], [1.53, 10.05, 16.59], [10.71, 0.21, 16.6], [8.97, 0.02, 16.58], [2.23, 6.75, 16.61], [6.51, 6.35, 16.64], [4.73, 10.24, 16.62], [1.2, 5.32, 16.59], [1.54, 2.29, 16.6], [4.0, 4.09, 16.6], [2.25, 3.9, 16.58], [-4.48, 10.63, 16.62], [-0.22, 10.22, 16.6], [4.72, 2.49, 16.62], [7.93, 9.2, 16.59], [8.26, 6.18, 16.61], [-2.72, 7.98, 16.57], [-4.47, 7.78, 16.58], [8.95, 2.88, 16.62], [-0.22, 2.46, 16.62], [-1.99, 6.37, 16.61], [5.53, 6.36, 18.09], [5.19, 9.38, 18.07], [2.73, 7.58, 18.06], [4.49, 7.77, 18.08], [11.22, 1.04, 18.05], [6.95, 1.45, 18.04], [2.0, 9.19, 18.04], [-1.19, 10.24, 18.06], [5.19, 1.62, 18.06], [-3.98, 11.46, 18.08], [4.48, 0.01, 18.08], [4.5, 4.92, 18.05], [0.22, 5.34, 18.03], [2.0, 1.42, 18.04], [-1.2, 2.48, 18.06], [-1.53, 5.51, 18.07], [9.46, 3.7, 18.07], [-2.24, 3.9, 18.08], [-2.22, 8.8, 18.03], [6.94, 9.21, 18.04], [8.73, 5.31, 18.05], [7.93, 1.43, 19.48], [1.52, 10.04, 19.48], [10.71, 0.19, 19.48], [8.96, 0.01, 19.51], [2.24, 6.74, 19.49], [6.51, 6.33, 19.54], [4.7, 10.22, 19.52], [1.2, 5.31, 19.47], [1.52, 2.28, 19.48], [3.99, 4.07, 19.48], [2.24, 3.89, 19.49], [-4.5, 10.61, 19.53], [-0.22, 10.22, 19.52], [4.71, 2.47, 19.5], [7.91, 9.18, 19.49], [8.26, 6.16, 19.49], [-2.73, 7.97, 19.48], [-4.48, 7.77, 19.51], [8.96, 2.85, 19.52], [-0.22, 2.46, 19.5], [-2.0, 6.37, 19.53], [-4.48, 10.87, 3.8], [0.88, 1.52, 3.78], [-0.47, 3.82, 3.82], [-1.78, 6.19, 3.8], [-3.11, 8.51, 3.75], [-1.78, 10.86, 3.82], [3.62, 1.54, 3.83], [2.23, 3.86, 3.88], [0.88, 6.21, 3.77], [-0.45, 8.51, 3.82], [0.87, 10.84, 3.8], [6.28, 1.52, 3.69], [4.94, 3.86, 3.76], [3.55, 6.24, 3.82], [2.24, 8.55, 3.69], [3.58, 10.84, 3.81], [8.94, 1.54, 3.82], [7.6, 3.87, 3.81], [6.25, 6.19, 3.79], [4.9, 8.54, 3.8], [6.27, 10.85, 3.82], [11.61, 1.54, 3.69], [10.29, 3.84, 3.8], [8.92, 6.17, 3.75], [7.6, 8.56, 3.75], [-3.14, 10.06, 5.99], [2.22, 0.75, 5.95], [0.87, 3.08, 6.04], [-0.45, 5.42, 5.94], [-1.8, 7.74, 5.98], [-0.48, 10.07, 6.01], [4.93, 0.76, 6.02], [3.58, 3.06, 6.03], [2.24, 5.43, 6.02], [0.89, 7.75, 6.0], [2.21, 10.06, 5.96], [7.6, 0.76, 5.98], [6.27, 3.07, 5.98], [4.93, 5.4, 5.93], [3.55, 7.75, 5.99], [4.92, 10.05, 6.01], [10.3, 0.74, 5.96], [8.96, 3.09, 5.99], [7.6, 5.4, 5.96], [6.27, 7.75, 5.96], [-5.83, 10.07, 5.98], [12.97, 0.76, 5.99], [11.64, 3.05, 6.0], [10.29, 5.41, 5.96], [-4.49, 7.74, 5.88], [-1.84, 9.31, 8.21], [3.56, -0.01, 8.18], [2.22, 2.28, 8.19], [0.88, 4.64, 8.18], [-0.44, 6.98, 8.16], [0.8, 9.3, 8.22], [6.23, -0.01, 8.23], [4.92, 2.3, 8.29], [3.59, 4.63, 8.17], [2.21, 6.94, 8.29], [3.52, 9.26, 8.17], [8.94, -0.04, 8.15], [7.64, 2.33, 8.17], [6.27, 4.6, 8.13], [4.91, 6.91, 8.09], [6.25, 9.24, 8.18], [4.93, 11.55, 8.22], [10.32, 2.26, 8.17], [8.99, 4.63, 8.18], [7.64, 6.97, 8.13], [-4.49, 9.24, 8.13], [0.87, -0.02, 8.14], [-0.44, 2.29, 8.29], [-1.76, 4.64, 8.09], [-3.2, 6.97, 8.13], [-0.61, 8.53, 10.5], [3.43, 1.76, 10.56], [0.77, 6.23, 10.51], [2.06, 8.57, 10.37], [0.7, 10.82, 10.41], [6.4, 1.58, 10.35], [5.04, 3.88, 10.59], [3.39, 5.9, 10.59], [4.77, 8.33, 10.28], [3.54, 10.76, 10.37], [8.99, 1.49, 10.31], [7.7, 3.84, 10.41], [6.32, 6.15, 10.18], [7.58, 8.45, 10.47], [6.25, 10.72, 10.48], [11.61, 1.37, 10.38], [10.49, 3.79, 10.29], [8.96, 6.16, 10.45], [-3.21, 8.52, 10.43], [-4.54, 10.75, 10.19], [0.86, 1.36, 10.55], [-0.09, 3.8, 10.59], [-1.85, 6.22, 10.16], [2.28, 3.81, 10.1]], "top_of_the_easiest_route_A": [[5.54, 6.32, 21.01], [5.15, 9.35, 21.0], [2.75, 7.55, 20.96], [4.5, 7.74, 21.07], [11.21, 1.06, 20.9], [6.91, 1.42, 20.9], [2.03, 9.16, 20.9], [-1.2, 10.26, 21.0], [5.16, 1.6, 20.96], [-4.02, 11.43, 21.01], [-2.27, 11.63, 21.07], [4.49, 4.95, 20.89], [0.19, 5.29, 20.89], [2.04, 1.4, 20.89], [-1.2, 2.49, 20.96], [-1.53, 5.52, 21.01], [9.48, 3.67, 21.0], [-2.23, 3.91, 21.07], [-2.25, 8.87, 20.9], [6.88, 9.14, 20.9], [8.8, 5.27, 20.9], [7.87, 1.4, 22.33], [1.57, 10.0, 22.33], [10.71, 0.25, 22.33], [8.96, 0.0, 22.29], [2.17, 6.68, 22.28], [6.59, 6.1, 22.42], [4.6, 10.22, 22.42], [1.18, 5.32, 22.3], [1.52, 2.25, 22.3], [4.01, 4.08, 22.3], [2.24, 3.88, 22.2], [-4.73, 10.64, 22.42], [-0.17, 10.3, 22.42], [4.7, 2.54, 22.28], [7.78, 9.15, 22.37], [8.34, 6.04, 22.37], [-2.68, 8.09, 22.37], [-4.48, 7.76, 22.28], [9.01, 2.75, 22.42], [-0.16, 2.42, 22.28], [-1.86, 6.54, 22.42], [-5.71, 11.63, 1.37], [-0.47, 2.35, 1.54], [-1.8, 4.59, 1.66], [-3.11, 6.84, 1.65], [-4.36, 9.4, 1.65], [3.65, 0.03, 1.66], [2.27, 2.32, 1.72], [0.87, 4.64, 1.72], [-0.51, 6.89, 1.37], [-1.77, 9.26, 1.48], [-0.43, 11.61, 1.4], [4.92, 2.31, 1.54], [3.58, 4.69, 1.72], [2.26, 6.99, 1.54], [0.9, 9.22, 1.62], [8.96, 0.0, 1.68], [7.53, 2.38, 1.62], [6.22, 4.76, 1.37], [4.87, 7.02, 1.66], [3.6, 9.34, 1.4], [11.73, 0.05, 1.62], [10.27, 2.33, 1.4], [8.9, 4.66, 1.48], [7.47, 7.04, 1.65], [6.3, 9.36, 1.48], [5.6, 6.38, 12.32], [5.21, 9.51, 12.34], [2.81, 7.54, 12.35], [4.57, 7.84, 12.39], [11.23, 1.23, 12.4], [6.77, 1.46, 12.38], [2.15, 9.12, 12.35], [-1.12, 10.34, 12.14], [5.1, 1.74, 12.36], [-4.04, 11.42, 12.31], [-2.29, 11.72, 12.24], [4.47, 5.03, 12.29], [0.13, 5.27, 12.26], [1.99, 1.38, 12.29], [-1.21, 2.61, 12.38], [-1.59, 5.58, 12.3], [9.29, 3.76, 12.34], [11.06, 3.98, 12.38], [-2.16, 8.9, 12.18], [6.92, 9.32, 12.3], [8.67, 5.35, 12.31], [7.87, 1.44, 13.67], [1.53, 10.06, 13.64], [10.68, 0.28, 13.68], [8.94, 0.05, 13.6], [2.23, 6.7, 13.75], [6.52, 6.4, 13.79], [4.7, 10.33, 13.76], [1.18, 5.3, 13.66], [1.53, 2.31, 13.68], [3.94, 4.15, 13.7], [2.22, 3.91, 13.59], [-4.47, 10.62, 13.78], [-0.22, 10.26, 13.67], [4.63, 2.56, 13.8], [7.94, 9.23, 13.7], [8.25, 6.24, 13.72], [-2.71, 8.04, 13.63], [-4.46, 7.83, 13.63], [8.87, 2.88, 13.75], [-0.2, 2.55, 13.78], [-2.02, 6.44, 13.74], [5.5, 6.39, 15.2], [5.18, 9.42, 15.18], [2.7, 7.61, 15.17], [4.46, 7.81, 15.15], [11.18, 1.09, 15.17], [6.92, 1.46, 15.16], [1.98, 9.21, 15.13], [-1.2, 10.26, 15.12], [5.18, 1.66, 15.19], [-3.98, 11.5, 15.19], [4.48, 0.05, 15.14], [4.47, 4.97, 15.17], [0.21, 5.35, 15.14], [1.99, 1.46, 15.15], [-1.22, 2.5, 15.19], [-1.54, 5.54, 15.17], [9.42, 3.74, 15.17], [11.18, 3.93, 15.14], [-2.23, 8.84, 15.12], [6.94, 9.23, 15.15], [8.73, 5.35, 15.16], [7.91, 1.45, 16.59], [1.51, 10.06, 16.58], [10.69, 0.22, 16.6], [8.95, 0.03, 16.58], [2.21, 6.76, 16.61], [6.49, 6.36, 16.64], [4.71, 10.26, 16.63], [1.19, 5.33, 16.58], [1.52, 2.3, 16.6], [3.98, 4.11, 16.6], [2.23, 3.91, 16.58], [-4.49, 10.64, 16.62], [-0.24, 10.24, 16.59], [4.7, 2.5, 16.63], [7.91, 9.21, 16.6], [8.24, 6.19, 16.61], [-2.73, 7.99, 16.57], [-4.48, 7.8, 16.59], [8.93, 2.89, 16.62], [-0.23, 2.48, 16.62], [-2.01, 6.38, 16.62], [5.52, 6.36, 18.09], [5.18, 9.39, 18.07], [2.72, 7.59, 18.05], [4.47, 7.78, 18.08], [11.2, 1.05, 18.05], [6.94, 1.46, 18.04], [1.99, 9.2, 18.03], [-1.2, 10.24, 18.05], [5.18, 1.63, 18.06], [-3.99, 11.46, 18.08], [4.47, 0.02, 18.08], [4.49, 4.93, 18.05], [0.21, 5.35, 18.03], [1.99, 1.43, 18.04], [-1.21, 2.48, 18.07], [-1.54, 5.52, 18.07], [9.44, 3.71, 18.07], [-2.25, 3.91, 18.08], [-2.23, 8.81, 18.03], [6.93, 9.22, 18.04], [8.72, 5.32, 18.05], [7.92, 1.44, 19.48], [1.52, 10.04, 19.48], [10.7, 0.19, 19.48], [8.95, 0.01, 19.51], [2.23, 6.74, 19.49], [6.51, 6.33, 19.54], [4.7, 10.22, 19.53], [1.2, 5.32, 19.47], [1.52, 2.28, 19.48], [3.99, 4.08, 19.48], [2.23, 3.89, 19.49], [-4.5, 10.61, 19.53], [-0.23, 10.23, 19.51], [4.7, 2.47, 19.5], [7.91, 9.18, 19.49], [8.26, 6.16, 19.5], [-2.73, 7.97, 19.48], [-4.48, 7.77, 19.51], [8.96, 2.86, 19.52], [-0.23, 2.46, 19.5], [-2.01, 6.37, 19.53], [-4.47, 10.86, 3.81], [0.89, 1.51, 3.78], [-0.46, 3.81, 3.82], [-1.77, 6.16, 3.78], [-3.1, 8.5, 3.75], [-1.78, 10.85, 3.82], [3.63, 1.52, 3.84], [2.24, 3.85, 3.89], [0.89, 6.2, 3.77], [-0.45, 8.5, 3.8], [0.89, 10.84, 3.79], [6.29, 1.51, 3.7], [4.94, 3.86, 3.77], [3.56, 6.23, 3.83], [2.25, 8.54, 3.69], [3.6, 10.84, 3.8], [8.96, 1.55, 3.8], [7.6, 3.87, 3.81], [6.25, 6.19, 3.8], [4.91, 8.53, 3.8], [6.29, 10.85, 3.82], [11.62, 1.53, 3.69], [10.3, 3.83, 3.8], [8.93, 6.17, 3.75], [7.62, 8.56, 3.76], [-3.12, 10.07, 6.01], [2.26, 0.74, 6.02], [0.89, 3.06, 6.03], [-0.42, 5.39, 5.96], [-1.78, 7.71, 5.95], [-0.47, 10.06, 5.99], [4.94, 0.73, 6.02], [3.6, 3.03, 6.05], [2.26, 5.41, 6.02], [0.91, 7.74, 5.98], [2.23, 10.05, 5.95], [7.64, 0.76, 5.95], [6.27, 3.05, 5.98], [4.92, 5.37, 5.96], [3.57, 7.74, 5.99], [4.94, 10.05, 6.0], [10.32, 0.74, 5.94], [8.97, 3.09, 5.98], [7.61, 5.4, 5.97], [6.28, 7.74, 5.97], [-5.8, 10.07, 5.99], [12.98, 0.75, 5.99], [11.65, 3.05, 5.99], [10.3, 5.4, 5.96], [-4.48, 7.74, 5.89], [2.26, 2.23, 8.2], [0.94, 4.58, 8.18], [-0.4, 6.92, 8.15], [0.82, 9.3, 8.18], [6.38, 0.05, 8.14], [4.92, 2.25, 8.28], [3.6, 4.59, 8.18], [2.24, 6.92, 8.28], [3.56, 9.24, 8.16], [8.99, -0.05, 8.13], [7.66, 2.34, 8.17], [6.26, 4.58, 8.14], [4.92, 6.9, 8.1], [6.27, 9.24, 8.2], [4.95, 11.54, 8.23], [10.34, 2.26, 8.16], [8.98, 4.62, 8.18], [7.65, 6.98, 8.15], [-4.45, 9.28, 8.14], [0.9, -0.02, 8.13], [-0.42, 2.28, 8.28], [-1.75, 4.62, 8.1], [-3.18, 6.98, 8.12], [-0.66, 8.58, 10.32], [-2.4, 10.8, 9.15], [3.57, 1.51, 10.55], [2.27, 3.78, 10.32], [0.79, 6.17, 10.48], [2.04, 8.55, 10.35], [0.7, 10.83, 10.41], [6.41, 1.58, 10.33], [4.97, 3.87, 10.59], [3.45, 6.04, 10.54], [4.77, 8.35, 10.3], [3.5, 10.75, 10.36], [8.99, 1.49, 10.3], [7.68, 3.84, 10.42], [6.3, 6.14, 10.18], [7.52, 8.44, 10.52], [6.19, 10.73, 10.5], [11.6, 1.37, 10.38], [10.45, 3.8, 10.3], [8.95, 6.16, 10.44], [-3.24, 8.53, 10.43], [-4.67, 10.72, 10.25], [0.9, 1.42, 10.5], [-0.3, 3.79, 10.51], [-1.85, 6.23, 10.17], [-1.7, 8.99, 8.01]]}, "run_times": ["search for forms and paths on the learned potential PET-MAD, 35 runs (107 to 294 atoms): 2 to 4,160 s each on 8 vCPUs (AMD EPYC, AMD EPYC 9755, Intel Xeon).", "search for forms and paths on the learned potential PET-MAD, 5 runs (292 to 294 atoms): 39 to 9,728 s each on 16 vCPUs (AMD EPYC 9755, Intel Xeon).", "r²SCAN relaxations of forms, paths and saddles in the DFT code, 46 runs (292 to 294 atoms): 183 to 7,679 s each on 16 vCPUs (AMD EPYC, AMD EPYC 9755, Intel Xeon, Intel Xeon 6975P-C).", "r²SCAN single point, with a search for lower electronic states, in the DFT code, 18 runs (107 to 294 atoms): 37 to 145 s each on one H100.", "PBEsol stresses of the perfect crystal, for its lattice, in the DFT code (1 atoms): 6 s on 16 vCPUs (AMD EPYC).", "PBEsol single point, with a search for lower electronic states, in the DFT code, 10 runs (107 to 294 atoms): 21 to 66 s each on one H100.", "RPBE stresses of the perfect crystal, for its lattice, in the DFT code (1 atoms): 5 s on 16 vCPUs (AMD EPYC).", "RPBE single point, with a search for lower electronic states, in the DFT code, 10 runs (107 to 294 atoms): 23 to 67 s each on one H100.", "force constants on the learned potential PET-MAD, from which DFT's optimiser starts, 36 runs (292 to 294 atoms): 98 to 199 s each on 8 vCPUs (AMD EPYC 9755).", "r²SCAN relaxations of forms, paths and saddles in the DFT code, 42 runs (292 to 294 atoms): 10 to 208 s each on one H100.", "r²SCAN single point, with a search for lower electronic states, in the DFT code (293 atoms): 112 s on one H200.", "PBEsol single point, with a search for lower electronic states, in the DFT code, 2 runs (108 to 293 atoms): 21 to 47 s each on one H200.", "RPBE single point, with a search for lower electronic states, in the DFT code, 2 runs (108 to 293 atoms): 22 to 56 s each on one H200.", "r²SCAN relaxations of forms, paths and saddles in the DFT code, 4 runs (107 to 108 atoms): 342 to 453 s each on 8 vCPUs (AMD EPYC, Intel Xeon)."]}